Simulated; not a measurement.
{"material": "P-3m1 Sb₂Te(0001) on R3m InGaZnO₄(11-20)", "family": "metals on semiconductors and insulators", "design": {"substrate": "InGaZnO4", "film": "Sb2Te", "fit": 1}, "method": "One abrupt interface between two stoichiometric slabs in vacuum, at 0 K, with the film strained to the substrate. Indices are on the axes of each space group's standard setting. Each crystal was relaxed beforehand in r²SCAN+rVV10 in VASP. The learned potential PET-MAD ranked its faces and endings, and with D3 chose the arrangement, and but for magnetic metals and some other magnets set the film's thinning and inner displacements and each slab's far face, which DFT holds as they are. r²SCAN+rVV10 in our DFT code (PAW, 480 eV, dipole correction) relaxed up to 6 Å on each side of the interface, and the same atoms of each slab alone, for up to three pairs of endings. The values are those of the pair with the highest work of separation less the cost of its two cuts, which is the potential's less what the bare slabs gain in DFT. Band edges are those of the unstrained bulk crystals in HSE06, plus any spin–orbit shift from r²SCAN in VASP, lined up by the atoms' potentials in each slab's middle, and followed to the interface along any field there.", "check_against_measurements": {"summary": "The barriers were compared with published measurements on 249 pairs, whatever face was measured and with a pair's two barriers related by its measured gap, and were 0.45 eV off for electrons and 0.53 for holes (root mean square), with the largest misses on wide gaps. Their differences between two substrates under one metal beat predicting none, though for electrons only narrowly without the gaps of over 5 eV, but those between two metals on one substrate didn't: they were 0.44 eV off against 0.38, though 70% of those measured at 0.2 eV or more had the right sign. The works were compared with those of 62 pairs, mostly from liquid drops on ceramics or glass and then raised by 28% (the median by which the solid metals' calculated surface energies exceed their liquids' measured surface tensions), and were 0.76 J/m² too high on average, most of all on nitrides, SiC and diamond, and their differences were worse than predicting none (1.04 against 0.54 J/m²). The dipole is unchecked. Where two metals' barriers were calculated to differ by 0.65 eV or more, the measured difference was typically a third of that, so a ranking of metals is the calculation's, and may not hold in real contacts. The 25 electron barriers that were calculated at 0.6 eV or less, with 1.5 eV or more for holes, were 0.5 eV too low on average. About a fifth of the library was added after this comparison: most of its magnets, ordered alloys and semimetals, every crystal of over 24 atoms, and those with Pr, Nd or a noble gas. Eleven electron barriers with those metals, seven of them Cr's, were then 0.77 eV off, or 0.43 without Cr on BN, which was 2.2 eV too low. Three more were stopped unfinished.", "properties": {"electron barrier": {"bar": "missed, with an error in a change of substrate of 0.63 eV, against a bar of 0.40 and 1.31 for predicting no change", "least_change_taken_as_resolved": "0.65 eV"}, "hole barrier": {"bar": "missed, with an error in a change of substrate of 0.80 eV, against a bar of 0.40 and 1.71 for predicting no change", "least_change_taken_as_resolved": "0.8 eV"}}, "failed": {"a barrier's change between two metals on one substrate": "an error of 0.44 eV, against a bar of 0.40 and 0.38 for predicting no change", "work of separation": "an error in a change of 1.04 J/m², against a bar of 0.45 and 0.54 for predicting no change"}}, "known_limit": "Against measurements of liquid metals on crystals with a gap, this method's works of separation did worse than predicting no change. They are those of ideal, clean faces, and can be many times the measured ones, above all on diamond, SiC and nitrides. Our DFT code often warns that a k-mesh, which is shifted off Γ, lacks the crystal's symmetry. For 107 bulk crystals with that warning, the HSE06 gaps were within 0.1 eV of VASP's. Its effect on the slabs is untested.", "warnings": ["InGaZnO₄ is a small ordered cell, which stands for a crystal whose mixed atoms are usually disordered. Its gap and band edges may differ from a random one's by a few tenths of an eV.", "Nothing tests how far the two crystals would react in time, or whether this interface could be grown. Other faces, endings or oxygen contents can give very different values."], "caution": "Some of these results are doubtful; see the notes after them.", "substrate": {"formula": "InGaZnO4", "space_group": "R3m", "lattice_lengths_A": [3.31, 3.31, 25.721], "face": "(11-20)", "cells_in_the_ending": 1, "outer_planes_before_relaxing": "InGaZnO₄, InGaZnO₄ at 1.7 Å", "on_the_relaxed_bare_face": "each element's outermost atom lies at a depth of 0.0 Å for O, 0.3 Å for In, 0.3 Å for Ga and 0.4 Å for Zn", "hse06_gap_eV": 2.99, "r2scan_rvv10_gap_without_spin_orbit_coupling_eV": 1.71, "spin_orbit_coupling_included": true, "bare_ionisation_energy_eV": 7.15, "bare_electron_affinity_eV": 4.16}, "film": {"formula": "Sb2Te", "space_group": "P-3m1", "lattice_lengths_A": [4.316, 4.316, 17.768], "face": "(0001)", "cells_in_the_ending": 1, "outer_planes_before_relaxing": "Sb, Sb at 1.5 Å", "on_the_relaxed_bare_face": "each element's outermost atom lies at a depth of 0.0 Å for Sb and 7.9 Å for Te", "note": "The lattice lengths are the unstrained crystal's, and the bare levels the strained film's.", "bare_work_function_eV": 4.44}, "fit": "6 cells of Sb₂Te(0001) on 2 of InGaZnO₄(11-20), with [1-210] along [1-10-1], in 98.3 Å² and 208 atoms; the film is strained by +2.5% and −0.9% in the plane and −1.0% along its normal", "values": {"electron_barrier_eV": 0.7, "hole_barrier_eV": 2.28, "work_of_separation_J_per_m2": 0.52, "shortest_distance_across_A": 2.11, "interface_dipole_eV": -0.42}, "standard_errors": {}, "definitions": {"electron_barrier_eV": "The substrate's conduction edge less the Fermi level.", "hole_barrier_eV": "The Fermi level less the substrate's valence edge.", "work_of_separation_J_per_m2": "The energy to part the interface into two relaxed slabs, with the film still strained.", "shortest_distance_across_A": "The shortest distance between an atom of the substrate and one of the film.", "interface_dipole_eV": "How far joining raises the film's levels against the substrate's, from where a common vacuum level puts them."}, "search": ["the learned potential PET-MAD, with D3's dispersion, relaxed 32 placings of 2 pairs of endings, and has a work of separation of 0.56 J/m² for this one", "InGaZnO₄ ends, before relaxing and in one cell of its face, in InGaZnO₄, InGaZnO₄ at 1.7 Å", "Sb₂Te ends, before relaxing and in one cell of its face, in Sb, Sb at 1.5 Å"], "other_endings": ["in the same DFT with Sb₂Te ending in Te, Sb at 1.7 Å, which ranks 0.07 J/m² behind: electron barrier 1.00 eV, hole barrier 1.99 eV, dipole −0.61 eV and work of separation 0.44 J/m², with a bare work function of 4.55 eV for Sb₂Te and Te–Zn nearest across (its joined cell's furthest atom, of Zn, moved 0.52 Å)"], "bonding": "shortest distance across 2.11 Å (Sb–O, the film's atom first); contacts within 1.17 times their covalent radii and 0.7 Å of both atoms' shortest: Sb–O 1.0 per nm² at 2.11 Å, Sb–Zn 1.0 per nm² at 2.81 Å, Sb–In 2.0 per nm² at 2.86–3.20 Å, Sb–Ga 1.0 per nm² at 2.88 Å", "structure": {"cell_A": [[1.911, 8.574, 0.0], [-11.466, 0.0, 0.0], [0.0, 0.0, 48.0]], "symbols": "Zn In Ga O O O O Zn In Ga O O O O Zn In Ga O O O O Zn In Ga O O O O Zn In Ga O O O O Zn In Ga O O O O Zn In Ga O O O O Zn In Ga O O O O Zn In Ga O O O O Zn In Ga O O O O Zn In Ga O O O O Zn In Ga O O O O Zn In Ga O O O O Zn In Ga O O O O Zn In Ga O O O O Zn In Ga O O O O Zn In Ga O O O O Zn In Ga O O O O Zn In Ga O O O O Zn In Ga O O O O Zn In Ga O O O O Zn In Ga O O O O Te Sb Te Sb Te Sb Sb Sb Sb Te Sb Te Sb Te Sb Sb Sb Sb Te Sb Te Sb Te Sb Sb Sb Sb Te Sb Te Sb Te Sb Sb Sb Sb Te Sb Te Sb Te Sb Sb Sb Sb Te Sb Te Sb Te Sb Sb Sb Sb", "substrate_atoms": 154, "positions_from_the_learned_potential_A": [[-11.1, 0.28, 7.32], [-3.8, 3.44, 7.21], [-2.1, 6.02, 7.22], [-3.95, 5.73, 7.09], [-1.9, 7.83, 6.98], [-1.84, 4.18, 6.95], [0.31, 2.14, 7.06], [-0.9, 8.57, 8.6], [-0.93, 3.05, 8.62], [0.92, 6.09, 8.7], [-0.96, 6.1, 8.76], [1.03, 8.07, 8.59], [-4.85, 4.14, 8.93], [-2.82, 2.0, 8.62], [-9.53, 8.55, 10.37], [-3.82, 2.96, 10.38], [-1.92, 6.05, 10.38], [-3.82, 6.18, 10.36], [-1.86, 8.07, 10.31], [-1.95, 4.1, 10.34], [-0.02, 1.94, 10.35], [-2.87, 0.01, 12.01], [-0.96, 3.03, 12.01], [0.96, 6.06, 12.01], [-0.96, 6.07, 12.01], [0.96, 8.02, 12.01], [-4.78, 4.11, 12.01], [-2.87, 1.97, 12.01], [-0.0, 0.01, 13.66], [-3.82, 3.03, 13.66], [-1.91, 6.06, 13.66], [-3.82, 6.07, 13.66], [-1.91, 8.02, 13.66], [-1.91, 4.11, 13.66], [0.0, 1.97, 13.66], [-2.87, 0.01, 15.32], [-0.96, 3.03, 15.32], [0.96, 6.06, 15.32], [-0.96, 6.07, 15.32], [0.96, 8.02, 15.32], [-4.78, 4.11, 15.32], [-2.87, 1.97, 15.32], [-0.0, 0.01, 16.97], [-3.82, 3.03, 16.97], [-1.91, 6.06, 16.97], [-3.82, 6.07, 16.97], [-1.91, 8.02, 16.97], [-1.91, 4.11, 16.97], [0.0, 1.97, 16.97], [-2.87, 0.01, 18.63], [-0.96, 3.03, 18.63], [0.96, 6.06, 18.63], [-0.96, 6.07, 18.63], [0.96, 8.02, 18.63], [-4.78, 4.11, 18.63], [-2.87, 1.97, 18.63], [-11.43, 0.01, 20.23], [-3.82, 3.01, 20.26], [-1.9, 6.05, 20.25], [-3.8, 6.12, 20.26], [-1.86, 8.07, 20.34], [-1.92, 4.08, 20.32], [0.0, 1.98, 20.28], [-2.8, 0.13, 21.96], [-0.86, 3.05, 21.99], [0.96, 6.1, 21.94], [-0.93, 6.0, 21.86], [0.95, 8.11, 21.89], [-4.9, 4.1, 21.74], [-2.81, 2.16, 22.15], [-9.37, 8.57, 23.41], [-3.93, 3.37, 23.51], [-1.93, 6.14, 23.44], [-3.7, 5.59, 23.38], [-1.83, 7.97, 23.58], [-1.37, 4.5, 24.14], [0.17, 1.97, 23.55], [-5.37, 0.28, 7.32], [-9.53, 3.44, 7.21], [-7.84, 6.02, 7.22], [-9.68, 5.73, 7.09], [-7.63, 7.83, 6.98], [-7.58, 4.18, 6.95], [-5.42, 2.14, 7.06], [-6.64, 8.57, 8.6], [-6.66, 3.05, 8.62], [-4.81, 6.09, 8.7], [-6.7, 6.1, 8.76], [-4.71, 8.07, 8.59], [0.88, 4.14, 8.93], [-8.55, 2.0, 8.62], [-3.8, 8.55, 10.37], [-9.55, 2.96, 10.38], [-7.65, 6.05, 10.38], [-9.55, 6.18, 10.36], [-7.6, 8.07, 10.31], [-7.68, 4.1, 10.34], [-5.75, 1.94, 10.35], [-8.6, 0.01, 12.01], [-6.69, 3.03, 12.01], [-4.78, 6.06, 12.01], [-6.69, 6.07, 12.01], [-4.78, 8.02, 12.01], [-10.51, 4.11, 12.01], [-8.6, 1.97, 12.01], [-5.73, 0.01, 13.66], [-9.55, 3.03, 13.66], [-7.64, 6.06, 13.66], [-9.55, 6.07, 13.66], [-7.64, 8.02, 13.66], [-7.64, 4.11, 13.66], [-5.73, 1.97, 13.66], [-8.6, 0.01, 15.32], [-6.69, 3.03, 15.32], [-4.78, 6.06, 15.32], [-6.69, 6.07, 15.32], [-4.78, 8.02, 15.32], [-10.51, 4.11, 15.32], [-8.6, 1.97, 15.32], [-5.73, 0.01, 16.97], [-9.55, 3.03, 16.97], [-7.64, 6.06, 16.97], [-9.55, 6.07, 16.97], [-7.64, 8.02, 16.97], [-7.64, 4.11, 16.97], [-5.73, 1.97, 16.97], [-8.6, 0.01, 18.63], [-6.69, 3.03, 18.63], [-4.78, 6.06, 18.63], [-6.69, 6.07, 18.63], [-4.78, 8.02, 18.63], [-10.51, 4.11, 18.63], [-8.6, 1.97, 18.63], [-3.8, 8.55, 20.25], [-9.55, 3.02, 20.26], [-7.65, 6.05, 20.26], [-9.56, 6.1, 20.28], [-7.62, 8.04, 20.3], [-7.66, 4.1, 20.27], [-5.73, 1.93, 20.27], [-6.65, 8.51, 22.0], [-6.73, 3.03, 21.96], [-4.78, 6.03, 21.9], [-6.68, 6.1, 21.89], [-4.7, 7.98, 22.02], [-10.47, 4.12, 21.91], [-8.58, 1.92, 21.94], [-5.45, 0.24, 23.3], [-9.5, 3.06, 23.53], [-7.81, 6.06, 23.47], [-9.67, 6.22, 23.58], [-7.55, 7.94, 23.65], [-7.73, 4.16, 23.56], [-5.63, 2.07, 23.53], [-6.36, 3.49, 41.05], [-8.82, 3.94, 39.39], [-8.1, 1.54, 37.44], [-6.44, 3.41, 35.54], [-8.88, 3.88, 33.87], [-8.12, 1.52, 31.35], [-6.54, 3.43, 29.8], [-8.78, 3.84, 27.61], [-8.2, 1.48, 26.01], [-2.22, 4.91, 41.05], [-4.68, 5.37, 39.39], [-3.96, 2.97, 37.44], [-2.3, 4.84, 35.54], [-4.74, 5.31, 33.87], [-3.98, 2.95, 31.35], [-2.29, 4.83, 29.86], [-4.75, 5.35, 27.71], [-3.98, 2.94, 26.31], [-9.54, 6.34, 41.05], [-0.54, 6.8, 39.39], [0.18, 4.4, 37.44], [-9.62, 6.27, 35.54], [-0.6, 6.74, 33.87], [0.16, 4.38, 31.35], [-9.62, 6.28, 29.85], [-0.59, 6.62, 27.41], [-0.04, 4.27, 25.67], [-5.4, 7.77, 41.05], [-7.86, 8.23, 39.39], [-7.14, 5.83, 37.44], [-5.48, 7.7, 35.54], [-7.93, 8.17, 33.87], [-7.16, 5.81, 31.35], [-5.49, 7.71, 29.86], [-7.97, 8.2, 27.55], [-7.18, 5.76, 26.22], [-3.17, 0.63, 41.05], [-5.63, 1.09, 39.39], [-3.0, 7.26, 37.44], [-3.25, 0.55, 35.54], [-5.7, 1.03, 33.87], [-3.02, 7.24, 31.35], [-3.26, 0.56, 29.84], [-5.75, 1.01, 27.6], [-3.15, 7.18, 26.15], [-10.5, 2.06, 41.05], [-1.49, 2.52, 39.39], [-0.77, 0.11, 37.44], [-10.58, 1.98, 35.54], [-1.56, 2.46, 33.87], [-0.79, 0.09, 31.35], [-10.57, 1.98, 29.86], [-1.43, 2.42, 27.48], [1.06, 8.56, 26.01]], "relaxed_positions_A": [[-11.1, 0.28, 7.32], [-3.8, 3.44, 7.21], [-2.1, 6.02, 7.22], [-3.95, 5.73, 7.09], [-1.9, 7.83, 6.98], [-1.84, 4.18, 6.95], [0.31, 2.14, 7.06], [-0.9, 8.57, 8.6], [-0.93, 3.05, 8.62], [0.92, 6.09, 8.7], [-0.96, 6.1, 8.76], [1.03, 8.07, 8.59], [-4.85, 4.14, 8.93], [-2.82, 2.0, 8.62], [-9.53, 8.55, 10.37], [-3.82, 2.96, 10.38], [-1.92, 6.05, 10.38], [-3.82, 6.18, 10.36], [-1.86, 8.07, 10.31], [-1.95, 4.1, 10.34], [-0.02, 1.94, 10.35], [-2.87, 0.01, 12.01], [-0.96, 3.03, 12.01], [0.96, 6.06, 12.01], [-0.96, 6.07, 12.01], [0.96, 8.02, 12.01], [-4.78, 4.11, 12.01], [-2.87, 1.97, 12.01], [0.0, 0.01, 13.66], [-3.82, 3.03, 13.66], [-1.91, 6.06, 13.66], [-3.82, 6.07, 13.66], [-1.91, 8.02, 13.66], [-1.91, 4.11, 13.66], [0.0, 1.97, 13.66], [-2.87, 0.01, 15.32], [-0.96, 3.03, 15.32], [0.96, 6.06, 15.32], [-0.96, 6.07, 15.32], [0.96, 8.02, 15.32], [-4.78, 4.11, 15.32], [-2.87, 1.97, 15.32], [0.0, 0.01, 16.97], [-3.82, 3.03, 16.97], [-1.91, 6.06, 16.97], [-3.82, 6.07, 16.97], [-1.91, 8.02, 16.97], [-1.91, 4.11, 16.97], [0.0, 1.97, 16.97], [-2.87, 0.01, 18.63], [-0.96, 3.03, 18.63], [0.96, 6.06, 18.63], [-0.96, 6.07, 18.63], [0.96, 8.02, 18.63], [-4.78, 4.11, 18.63], [-2.87, 1.97, 18.63], [-11.43, 0.03, 20.24], [-3.82, 3.0, 20.27], [-1.91, 6.05, 20.25], [-3.8, 6.12, 20.25], [-1.87, 8.07, 20.33], [-1.92, 4.08, 20.31], [0.0, 1.99, 20.28], [-2.8, 0.12, 21.97], [-0.87, 3.05, 22.01], [0.96, 6.09, 21.93], [-0.93, 6.0, 21.84], [0.95, 8.1, 21.87], [-4.88, 4.1, 21.75], [-2.81, 2.14, 22.14], [-9.38, 8.53, 23.42], [-3.91, 3.38, 23.53], [-1.94, 6.1, 23.41], [-3.73, 5.62, 23.4], [-1.82, 7.93, 23.57], [-1.43, 4.42, 24.06], [0.18, 1.93, 23.52], [-5.37, 0.28, 7.32], [-9.53, 3.44, 7.21], [-7.84, 6.02, 7.22], [-9.68, 5.73, 7.09], [-7.63, 7.83, 6.98], [-7.58, 4.18, 6.95], [-5.42, 2.14, 7.06], [-6.64, 8.57, 8.6], [-6.66, 3.05, 8.62], [-4.81, 6.09, 8.7], [-6.7, 6.1, 8.76], [-4.71, 8.07, 8.59], [0.88, 4.14, 8.93], [-8.55, 2.0, 8.62], [-3.8, 8.55, 10.37], [-9.55, 2.96, 10.38], [-7.65, 6.05, 10.38], [-9.55, 6.18, 10.36], [-7.6, 8.07, 10.31], [-7.68, 4.1, 10.34], [-5.75, 1.94, 10.35], [-8.6, 0.01, 12.01], [-6.69, 3.03, 12.01], [-4.78, 6.06, 12.01], [-6.69, 6.07, 12.01], [-4.78, 8.02, 12.01], [-10.51, 4.11, 12.01], [-8.6, 1.97, 12.01], [-5.73, 0.01, 13.66], [-9.55, 3.03, 13.66], [-7.64, 6.06, 13.66], [-9.55, 6.07, 13.66], [-7.64, 8.02, 13.66], [-7.64, 4.11, 13.66], [-5.73, 1.97, 13.66], [-8.6, 0.01, 15.32], [-6.69, 3.03, 15.32], [-4.78, 6.06, 15.32], [-6.69, 6.07, 15.32], [-4.78, 8.02, 15.32], [-10.51, 4.11, 15.32], [-8.6, 1.97, 15.32], [-5.73, 0.01, 16.97], [-9.55, 3.03, 16.97], [-7.64, 6.06, 16.97], [-9.55, 6.07, 16.97], [-7.64, 8.02, 16.97], [-7.64, 4.11, 16.97], [-5.73, 1.97, 16.97], [-8.6, 0.01, 18.63], [-6.69, 3.03, 18.63], [-4.78, 6.06, 18.63], [-6.69, 6.07, 18.63], [-4.78, 8.02, 18.63], [-10.51, 4.11, 18.63], [-8.6, 1.97, 18.63], [-3.81, 8.56, 20.26], [-9.55, 3.02, 20.27], [-7.65, 6.05, 20.27], [-9.55, 6.09, 20.27], [-7.62, 8.03, 20.29], [-7.66, 4.09, 20.27], [-5.73, 1.94, 20.26], [-6.65, 8.51, 22.0], [-6.71, 3.03, 21.96], [-4.78, 6.03, 21.9], [-6.68, 6.08, 21.89], [-4.7, 7.98, 22.01], [-10.46, 4.11, 21.92], [-8.56, 1.92, 21.92], [-5.44, 0.22, 23.31], [-9.49, 3.01, 23.53], [-7.81, 6.05, 23.48], [-9.67, 6.23, 23.57], [-7.54, 7.91, 23.64], [-7.74, 4.16, 23.54], [-5.6, 2.06, 23.51], [-6.39, 3.54, 41.17], [-8.85, 4.0, 39.51], [-8.13, 1.6, 37.56], [-6.47, 3.47, 35.66], [-8.92, 3.94, 33.99], [-8.15, 1.58, 31.47], [-6.52, 3.48, 29.91], [-8.97, 3.94, 27.67], [-8.25, 1.58, 26.11], [-2.25, 4.97, 41.17], [-4.71, 5.43, 39.51], [-3.99, 3.03, 37.56], [-2.33, 4.9, 35.66], [-4.78, 5.37, 33.99], [-4.01, 3.01, 31.47], [-2.33, 4.88, 29.97], [-4.76, 5.4, 27.78], [-3.99, 2.98, 26.35], [-9.58, 6.4, 41.17], [-0.57, 6.86, 39.51], [0.15, 4.46, 37.56], [-9.66, 6.33, 35.66], [-0.64, 6.8, 33.99], [0.13, 4.44, 31.47], [-9.65, 6.33, 29.96], [-0.63, 6.63, 27.39], [-0.01, 4.3, 25.61], [-5.43, 7.83, 41.17], [-7.89, 8.29, 39.51], [-7.18, 5.89, 37.56], [-5.51, 7.76, 35.66], [-7.96, 8.23, 33.99], [-7.19, 5.87, 31.47], [-5.52, 7.76, 29.97], [-8.02, 8.24, 27.6], [-7.21, 5.79, 26.29], [-3.21, 0.69, 41.17], [-5.66, 1.14, 39.51], [-3.04, 7.31, 37.56], [-3.29, 0.61, 35.66], [-5.73, 1.08, 33.99], [-3.05, 7.3, 31.47], [-3.28, 0.61, 29.94], [-5.8, 1.07, 27.66], [-3.21, 7.27, 26.16], [-10.53, 2.11, 41.17], [-1.52, 2.57, 39.51], [-0.81, 0.17, 37.56], [-10.61, 2.04, 35.66], [-1.59, 2.51, 33.99], [-0.82, 0.15, 31.47], [-10.59, 2.04, 29.97], [-1.41, 2.5, 27.48], [1.02, 8.61, 26.02]], "largest_force_eV_per_A": 0.048}, "notes_on_the_results": {"warnings": ["Sb₂Te has few states at its Fermi level, which its faces, strain or doping can therefore move, and it's calculated without spin–orbit coupling.", "The crystals have begun to react or mix, and the values include that. These atoms have lost at least half of their shortest bonds to their own crystal, and are bonded to the other: 1 O of InGaZnO₄ (from In to Sb)."]}, "run_times": ["structure search with the learned potential PET-MAD and D3 (208 atoms): 697 s on 16 vCPUs (AMD EPYC).", "r²SCAN+rVV10 potentials and edges of a bulk crystal in our DFT code (7 atoms): 7 s on 16 vCPUs (AMD EPYC).", "HSE06 band edges of a bulk crystal in our DFT code (7 atoms): 10 s on 16 vCPUs (AMD EPYC).", "r²SCAN+rVV10 relaxation of a slab in our DFT code, 5 runs (54 to 208 atoms): 40 to 928 s each on 16 vCPUs (AMD EPYC).", "r²SCAN+rVV10 single point of a slab in our DFT code, 3 runs (154 to 208 atoms): 188 to 703 s each on 60 vCPUs (AMD EPYC, Intel Xeon).", "r²SCAN+rVV10 single point of a slab in our DFT code, 2 runs (54 atoms): 111 to 115 s each on 16 vCPUs (AMD EPYC)."]}